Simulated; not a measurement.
{"reaction": "Ru(acac)2(CO)2 + CH3CH(CH3)OH → Ru(CH3CH(CH3)O)(acac)(CO)2 + Hacac", "what": "Protolysis in the gas: the CH3CH(CH3)O of CH3CH(CH3)OH takes the place of acac on Ru, and that leaves with its H.", "abbreviations": {"Hacac": "acetylacetone (enol), C5H8O2", "acac": "acetylacetonate, C5H7O2", "CH3CH(CH3)O": "isopropoxide"}, "about": "One reaction of two uncharged molecules in the gas. The first is a precursor for atomic layer or chemical vapour deposition, a fragment of one or the product of its earlier exchanges, and the other a co-reactant, etchant, by-product or radical that it may meet. Such reactions run where doses overlap, and are only analogues of those on a surface. The reaction was listed by rule, so the same pair may react faster in another way, and its molecules may never have been made. Each is taken as a monomer, though some, such as BH3 and many of Al's, dimerise. Formulas show which atoms are joined, and no multiple bonds.", "method": {"program": "PySCF 2.15.1, in Gaussian basis sets with density fitting. Elements beyond Kr have scalar-relativistic core potentials, and lighter ones no relativity.", "search": "The learned potential OrbMol-v2 searched each molecule's shapes, conformers and spins. It sought the path from random guesses with the bonds half made, and by drawing the free molecules together, and followed each saddle down on both sides. Isomers of one complex are taken to interconvert freely.", "structures": "The lowest few forms of each molecule and the lowest path's saddles were relaxed in ωB97X-D3(BJ), in def2-TZVP with def2-SVP on C and H. So were that path's intermediates, and the reactants' complex and the deepest one where the potential binds them by over 34 kJ/mol, in one whole spin. That functional also gave the harmonic vibrations (by finite differences), the dipoles, the Mayer bond orders and the Hirshfeld charges, whose free atoms are spherical, spin-restricted Hartree–Fock ones.", "energies": "Single points on those structures in def2-TZVPD, with no counterpoise correction. ωB97M-V is the main method, and each molecule has the spin that is lowest in it. Open shells are unrestricted, and so is a singlet saddle, pair's complex or molecule with a partly filled d shell, where ωB97X-D3(BJ) finds that lower. Those states were tested for stability only in that functional, from which the others start. The d⁰ molecules of Cr, Ru and Os were tested too, unless a doubt says otherwise, but are taken as open shells only where all four functionals prefer that by 8 kJ/mol or more, since exact exchange favours it. Other singlet molecules are restricted and untested. r²SCAN has no exact exchange, and usually puts barriers too low. Spin–orbit coupling is left out, but for the levels of free O, OH and halogen atoms, which are from separate first-order PBE0 runs in our DFT code.", "thermal_terms": "Ideal gases at 1 bar, of rigid rotors with unscaled harmonic vibrations, each in one conformer. The entropy of modes under about 100 cm⁻¹ is damped by Grimme's formula. All the methods share these terms.", "rates": "Transition-state theory from the free reactants over each saddle, with Eckart's tunnelling. That is in series with their meeting, as hard spheres 5 Å across, and with the products' parting, by detailed balance with such a meeting (or for a single product, with its falling apart at kT/h). They're forward rates, in the limit of high pressure, with any complex in a steady state. An error of 10 kJ/mol changes one eightfold at 300 °C. The shared entropies' error can be tenfold too, and isn't in the spread."}, "known_errors": ["Against measurements on small molecules, ωB97M-V missed three of our five marks. Its reaction enthalpies are off by 7 kJ/mol on average (8%) in 27 cases with no transition metal, which passed, and by 20 (24%) in 14 with one, which missed. Its 16 rates of abstraction are off threefold on average, which passed. Its 12 other rates are off twentyfold, and their changes between like cases by 106%, which missed. The worst are its only two of transition metals: Ti(NMe2)4 with NH3 is ten million times too slow, for no known reason, and Fe(CO)4 with H2, which changes spin, 20,000 times too fast. Its 20 activation energies are off by 7 kJ/mol (42%), which missed. In that order CCSD(T), which lacks that Ti case, is off by 6%, 16%, elevenfold, eightfold and 21%. Four more cases have no calculated rate. Nearly all the rates are of silanes and germanes, and none is of Mo, W, Ru, Rh or Ir, nor of an exchange between centres, a silylation, an addition to an oxo or a transfer of O.", "In 47 random cases with a rate, most of them small, a separate search from other random starts gave one over ten times higher in 1 (2%), by 300,000 times, and over ten times lower in 2.", "DFT refines only the potential's lowest saddle for a stage, unless that fails. "], "molecules": {"Ru(acac)2(CO)2": {"spin": "singlet", "reacting_bonds": ["Ru–O 2.05 Å, order 0.52; summed over that group's 2 donor atoms, 0.96"], "charges_e": ["Ru +0.45"], "dipole_D": 2.99, "symmetry_number": 2}, "CH3CH(CH3)OH": {"spin": "singlet", "reacting_bonds": ["H–O 0.96 Å, order 0.98"], "dipole_D": 1.7, "symmetry_number": 1}, "Ru(CH3CH(CH3)O)(acac)(CO)2": {"spin": "singlet", "reacting_bonds": ["Ru–O 1.92 Å, order 0.88"], "charges_e": ["Ru +0.50"], "dipole_D": 2.92, "symmetry_number": 1}, "Hacac": {"spin": "singlet", "reacting_bonds": ["H–O 1.01 Å, order 0.86"], "dipole_D": 3.23, "symmetry_number": 1}}, "reaction_enthalpy_at_298_K_kJ_mol": {"ωB97M-V": 146.0, "PW6B95-D3(BJ)": 132.7, "PBE0-D3(BJ)": 124.8, "r²SCAN-D4": 125.8, "range": "21.2 kJ/mol, 16% of their mean size", "signs": "agree"}, "of_which_zero_point_kJ_mol": -2.3, "reaction_entropy_at_298_K_J_mol_K": 18.4, "ωB97M-V_reaction_free_energy_at_1_bar_kJ_mol": {"100 °C": 139.2, "200 °C": 137.4, "300 °C": 135.7, "400 °C": 134.1}, "paths": [{"whole_spin": "singlet", "tries": 76, "path": "The lowest found. A lower one may exist.", "stages": [{"no_barrier": "On the potential the free products can fall together into the reactants' complex with no barrier. ωB97X-D3(BJ) single points at 20 places on that approach, from +8 to -123 kJ/mol over those molecules in their lowest spins, show none over 4 kJ/mol, though one between two of them wouldn't show, and that functional and basis tend to bind more than ωB97M-V does."}], "lowest_complexes_found": [{"what": "the reactants' complex", "enthalpy_over_the_free_reactants_at_298_K_kJ_mol": {"ωB97M-V": -35.0, "PW6B95-D3(BJ)": -31.3, "PBE0-D3(BJ)": -32.4, "r²SCAN-D4": -32.6, "range": "3.7 kJ/mol, 11% of their mean size", "signs": "agree"}, "entropy_at_298_K_J_mol_K": -177.6, "parting": ["Ru–O 2.05 Å, order 0.53; summed over that group's 2 donor atoms, 0.91", "H–O 0.97 Å, order 0.93"], "forming": ["Ru–O 4.27 Å, order 0.00", "H–O 2.01 Å, order 0.03"], "charge_on_the_first_reactants_atoms_e": 0.05}]}], "rates": {"no_saddle": "The methods enter only by the reaction's free energy, so their agreement says nothing of the rate's error.", "°C": [100, 200, 300, 400], "log10_rate_constant_cm3_per_molecule_and_s": {"ωB97M-V": [-29.1, -24.7, -21.9, -19.9], "PW6B95-D3(BJ)": [-27.2, -23.2, -20.7, -18.8], "PBE0-D3(BJ)": [-26.1, -22.4, -19.9, -18.2], "r²SCAN-D4": [-26.2, -22.5, -20.0, -18.3], "range": [3.0, 2.3, 2.0, 1.7]}, "ωB97M-V_log10_chance_per_collision": [-19.6, -15.3, -12.5, -10.5], "ωB97M-V_limited_at_300_°C_by": "the products' parting, so this is only a ceiling, and the need to line up can make the real rate far lower"}, "run_times": ["search over shapes, conformers and spins, with the learned potential OrbMol-v2, 2 runs (30 to 33 atoms): 186 to 311 s each on 16 vCPUs (AMD EPYC).", "ωB97X-D3(BJ) relaxations and vibrations, and single points in four functionals, in PySCF (33 atoms): 7,561 s on 32 vCPUs (AMD EPYC).", "search over shapes, conformers and spins, with the learned potential OrbMol-v2, 2 runs (12 to 15 atoms): 19 to 67 s each on 4 vCPUs (AMD EPYC).", "ωB97X-D3(BJ) relaxations and vibrations, and single points in four functionals, in PySCF (12 atoms): 201 s on 4 vCPUs (AMD EPYC).", "ωB97X-D3(BJ) relaxations and vibrations, and single points in four functionals, in PySCF (30 atoms): 15,326 s on 16 vCPUs (AMD EPYC).", "ωB97X-D3(BJ) relaxations and vibrations, and single points in four functionals, in PySCF (15 atoms): 399 s on 8 vCPUs (AMD EPYC).", "search for a reaction's path, with the learned potential OrbMol-v2 (45 atoms): 3,751 s on 16 vCPUs (AMD EPYC).", "ωB97X-D3(BJ) single points along a path, in PySCF (45 atoms): 4,446 s on 32 vCPUs (AMD EPYC).", "ωB97X-D3(BJ) relaxation of a complex, its vibrations, and single points in four functionals, in PySCF (45 atoms): 17,796 s on 32 vCPUs (Intel Xeon)."]}